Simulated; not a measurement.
{"material": "I-42d SiO₂(100) on P4/nmm LaCuOSe(100)", "family": "junctions of semiconductors and insulators", "design": {"substrate": "LaCuOSe", "film": "SiO2 I-42d", "fit": 1}, "method": "One abrupt interface between two stoichiometric slabs in vacuum, at 0 K, with the film strained to the substrate. Indices are on the axes of each space group's standard setting. Each crystal was relaxed beforehand in r²SCAN+rVV10 in VASP. The learned potential PET-MAD ranked its faces and endings, and with D3 chose the arrangement, and but for magnetic metals and some other magnets set the film's thinning and inner displacements and each slab's far face, which DFT holds as they are. r²SCAN+rVV10 in our DFT code (PAW, 480 eV, dipole correction) relaxed up to 6 Å on each side of the interface, and the same atoms of each slab alone, for up to three pairs of endings. The values are those of the pair with the highest work of separation less the cost of its two cuts, which is the potential's less what the bare slabs gain in DFT. That pair's bare film is then compared, by its shape, with a table, made once beforehand, of the substrates that this library's calculations relaxed for the same cut of its face. Here the most like of them lies clearly above the lowest in a cell that tiles this one, of those with no more paired anions. So the film is also started from that lowest slab, strained to fit, and relaxed and run in the same way as the search's. It ends 0.84 J/m² lower, so the work of separation, the film's bare levels and the dipole are that film's. The field that carries the film's band edges to the interface in the joined cell is still fitted with the search's own film. Band edges are those of the unstrained bulk crystals in HSE06, plus any spin–orbit shift, lined up by the atoms' potentials in each slab's middle, and followed to the interface along any field there. The spin–orbit shifts of LaCuOSe are from r²SCAN in VASP.", "check_against_measurements": {"summary": "The valence offsets were compared with published measurements on 103 pairs, whatever face was measured, and the conduction offsets on 40, many of them derived from measured gaps. They were 0.91 and 0.93 eV off (root mean square). Half of the valence offsets were within 0.38 eV, but 19 missed by over 1 eV, and the worst by 3.9 eV. Sorted afterwards, those with a face that is said to be made neutral by a partly filled plane, or with a warning of a field, did no better than predicting no change, and those with a gap of over 6 eV were about 1.2 eV off. The work and the dipole are unchecked. About a fifth of the library was added after this comparison: most of its magnets, ordered alloys and semimetals, every crystal of over 24 atoms, and those with Pr, Nd or a noble gas.", "properties": {"valence offset": {"bar": "missed, with a mean error in a change of 0.92 eV, against a bar of 0.35 and 1.76 for predicting no change", "least_change_taken_as_resolved": "0.95 eV"}, "conduction offset": {"bar": "missed, with a mean error in a change of 0.70 eV, against a bar of 0.35 and 1.42 for predicting no change", "least_change_taken_as_resolved": "0.95 eV"}}}, "known_limit": "Our DFT code often warns that a k-mesh, which is shifted off Γ, lacks the crystal's symmetry. For 107 bulk crystals with that warning, the HSE06 gaps were within 0.1 eV of VASP's. Its effect on the slabs is untested.", "warnings": ["Nothing tests how far the two crystals would react in time, or whether this interface could be grown. Other faces, endings or oxygen contents can give very different values."], "caution": "Some of these results are doubtful; see the notes after them.", "substrate": {"formula": "LaCuOSe", "space_group": "P4/nmm", "lattice_lengths_A": [4.043, 4.043, 8.748], "face": "(100)", "cells_in_the_ending": 1, "outer_planes_before_relaxing": "LaCuOSe, LaCuOSe at 2.0 Å", "on_the_relaxed_bare_face": "each element's outermost atom lies at a depth of 0.0 Å for Se, 0.0 Å for O, 0.2 Å for La and 0.7 Å for Cu", "hse06_gap_eV": 2.62, "r2scan_rvv10_gap_without_spin_orbit_coupling_eV": 1.82, "spin_orbit_coupling_included": true, "bare_ionisation_energy_eV": 4.31, "bare_electron_affinity_eV": 1.68}, "film": {"formula": "SiO2", "space_group": "I-42d", "lattice_lengths_A": [4.886, 4.886, 7.298], "face": "(100)", "cells_in_the_ending": 1, "outer_planes_before_relaxing": "O, O at 0.7 Å, Si₂ at 1.2 Å, O at 1.7 Å (the cut goes through a plane of O₂, and leaves it partly filled, with O)", "on_the_relaxed_bare_face": "each element's outermost atom lies at a depth of 0.0 Å for O and 1.2 Å for Si", "note": "The lattice lengths are the unstrained crystal's, and the bare levels the strained film's.", "hse06_gap_eV": 7.83, "r2scan_rvv10_gap_without_spin_orbit_coupling_eV": 6.53, "spin_orbit_coupling_included": false, "bare_ionisation_energy_eV": 9.73, "bare_electron_affinity_eV": 1.9}, "fit": "3 cells of SiO₂(100) on 3 of LaCuOSe(100), with [011] along [001], in 106.1 Å² and 252 atoms; the film is strained by +2.2% and −2.9% in the plane and +1.1% along its normal", "values": {"valence_offset_eV": -3.42, "conduction_offset_eV": 1.78, "work_of_separation_J_per_m2": 0.74, "shortest_distance_across_A": 1.64, "interface_dipole_eV": 2.0, "alignment": "straddling (type I), with the lower conduction edge in LaCuOSe and the higher valence edge in LaCuOSe"}, "standard_errors": {"valence_offset_eV": 0.07, "conduction_offset_eV": 0.07, "interface_dipole_eV": 0.07}, "definitions": {"valence_offset_eV": "The film's valence edge less the substrate's.", "conduction_offset_eV": "The film's conduction edge less the substrate's.", "work_of_separation_J_per_m2": "The energy to part the interface into two relaxed slabs, with the film still strained.", "shortest_distance_across_A": "The shortest distance between an atom of the substrate and one of the film.", "interface_dipole_eV": "How far joining raises the film's levels against the substrate's, from where a common vacuum level puts them.", "standard_errors": "Rough allowances for tied endings, a field in a slab, charge in r²SCAN's bands or a semimetal's gap on the k-mesh. They aren't statistical, and leave out the method's own error."}, "search": ["the learned potential PET-MAD, with D3's dispersion, relaxed 32 placings, and has a work of separation of 1.68 J/m² for this one, against its own bare slabs", "LaCuOSe ends, before relaxing and in one cell of its face, in LaCuOSe, LaCuOSe at 2.0 Å", "SiO₂ ends, before relaxing and in one cell of its face, in O, O at 0.7 Å, Si₂ at 1.2 Å, O at 1.7 Å (the cut goes through a plane of O₂, and leaves it partly filled, with O)"], "other_endings": [], "bonding": "shortest distance across 1.64 Å (Si–O, the film's atom first); contacts within 1.17 times their covalent radii and 0.7 Å of both atoms' shortest: Si–O 0.9 per nm² at 1.64 Å, O–Cu 0.9 per nm² at 1.96 Å, Si–Cu 0.9 per nm² at 2.27 Å, O–La 5.7 per nm² at 2.30–2.85 Å, Si–Se 0.9 per nm² at 2.33 Å, Si–La 0.9 per nm² at 3.30 Å", "structure": {"cell_A": [[0.0, 8.748, 0.0], [-12.128, 0.0, 0.0], [0.0, 0.0, 50.4]], "symbols": "La Cu O Se La Cu O Se La Cu O Se La Cu O Se La Cu O Se La Cu O Se La Cu O Se La Cu O Se La Cu O Se La Cu O Se La Cu O Se La Cu O Se La Cu O Se La Cu O Se La Cu O Se La Cu O Se La Cu O Se La Cu O Se La Cu O Se La Cu O Se La Cu O Se La Cu O Se La Cu O Se La Cu O Se La Cu O Se La Cu O Se La Cu O Se O O Si Si O O O O Si Si O O O O Si Si O O O O Si Si O O O O Si Si O O O O Si Si O O O O Si Si O O O O Si Si O O O O Si Si O O O O Si Si O O O O Si Si O O O O Si Si O O O O Si Si O O O O Si Si O O O O Si Si O O O O Si Si O O O O Si Si O O O O Si Si O O O O Si Si O O O O Si Si O O O O Si Si O O O O Si Si O O O O Si Si O O O O Si Si O O", "substrate_atoms": 108, "positions_from_the_learned_potential_A": [[-6.06, 2.94, 6.79], [-8.08, 8.45, 7.14], [-8.08, 3.96, 6.61], [-6.06, 7.38, 6.55], [-8.08, 5.52, 8.48], [-6.06, 8.58, 8.74], [-6.06, 4.32, 8.58], [-8.08, 1.45, 8.79], [-6.06, 3.16, 10.71], [-8.08, 8.65, 10.73], [-8.08, 4.39, 10.63], [-6.06, 7.19, 10.71], [-8.09, 5.61, 12.69], [-6.06, 0.0, 12.69], [-6.06, 4.37, 12.69], [-8.09, 1.47, 12.69], [-6.06, 3.14, 14.71], [-8.09, 0.0, 14.71], [-8.09, 4.37, 14.71], [-6.06, 7.28, 14.71], [-8.09, 5.61, 16.73], [-6.06, 0.0, 16.73], [-6.06, 4.37, 16.73], [-8.09, 1.47, 16.73], [-6.09, 3.16, 18.77], [-8.13, 8.72, 18.72], [-8.09, 4.42, 18.72], [-6.09, 7.24, 18.63], [-8.05, 5.61, 20.81], [-6.09, 0.17, 20.43], [-6.2, 4.23, 20.83], [-8.13, 1.55, 20.66], [-5.86, 2.93, 22.98], [-8.19, 8.66, 22.45], [-7.84, 4.27, 23.58], [-6.17, 7.35, 22.21], [-2.02, 2.94, 6.79], [-4.04, 8.45, 7.14], [-4.04, 3.96, 6.61], [-2.02, 7.38, 6.55], [-4.04, 5.52, 8.48], [-2.01, 8.58, 8.74], [-2.02, 4.32, 8.58], [-4.04, 1.45, 8.79], [-2.02, 3.16, 10.71], [-4.04, 8.65, 10.73], [-4.04, 4.39, 10.63], [-2.02, 7.19, 10.71], [-4.04, 5.61, 12.69], [-2.02, 0.0, 12.69], [-2.02, 4.37, 12.69], [-4.04, 1.47, 12.69], [-2.02, 3.14, 14.71], [-4.04, 0.0, 14.71], [-4.04, 4.37, 14.71], [-2.02, 7.28, 14.71], [-4.04, 5.61, 16.73], [-2.02, 0.0, 16.73], [-2.02, 4.37, 16.73], [-4.04, 1.47, 16.73], [-2.01, 3.3, 18.92], [-4.06, 8.71, 18.69], [-4.07, 4.4, 18.76], [-2.02, 7.24, 18.73], [-4.18, 5.58, 20.88], [-2.07, 0.21, 20.42], [-2.04, 4.58, 20.92], [-4.04, 1.58, 20.66], [-2.09, 3.98, 23.39], [-4.04, 8.5, 22.15], [-4.29, 4.45, 22.81], [-2.55, 7.34, 23.5], [-10.11, 2.94, 6.79], [-12.12, 8.45, 7.14], [-12.13, 3.96, 6.61], [-10.1, 7.38, 6.55], [-12.13, 5.52, 8.48], [-10.1, 8.58, 8.74], [-10.11, 4.32, 8.58], [-12.12, 1.45, 8.79], [-10.11, 3.16, 10.71], [-12.12, 8.65, 10.73], [-12.13, 4.39, 10.63], [-10.1, 7.19, 10.71], [0.0, 5.61, 12.69], [-10.11, 0.0, 12.69], [-10.11, 4.37, 12.69], [0.0, 1.47, 12.69], [-10.11, 3.14, 14.71], [0.0, 0.0, 14.71], [0.0, 4.37, 14.71], [-10.11, 7.28, 14.71], [0.0, 5.61, 16.73], [-10.11, 0.0, 16.73], [-10.11, 4.37, 16.73], [0.0, 1.47, 16.73], [-10.09, 3.16, 18.79], [-12.08, 8.74, 18.76], [-12.08, 4.42, 18.81], [-10.09, 7.23, 18.69], [-12.02, 5.54, 20.94], [-10.12, 8.74, 20.66], [-9.94, 4.29, 20.87], [-0.03, 1.38, 20.8], [-10.09, 3.01, 22.88], [-11.53, 0.38, 23.24], [-11.98, 4.0, 22.56], [-10.16, 7.31, 22.6], [-7.39, 4.66, 43.85], [-3.64, 4.88, 43.17], [-3.25, 6.5, 42.8], [-4.23, 3.77, 42.25], [-5.71, 3.29, 42.2], [-3.24, 2.92, 41.36], [-4.06, 6.59, 41.35], [-3.75, 0.4, 40.64], [-3.21, 1.82, 40.12], [-4.19, 7.66, 40.16], [-1.68, 1.81, 39.63], [-7.29, 4.36, 38.91], [-4.14, 2.35, 38.93], [-3.7, 4.8, 38.16], [-7.23, 3.34, 37.66], [-4.2, 3.35, 37.66], [-5.72, 3.34, 37.11], [-3.24, 2.89, 36.44], [-4.14, 6.71, 36.44], [-3.7, 0.43, 35.69], [-3.19, 1.88, 35.19], [-4.2, 7.73, 35.19], [-1.67, 1.88, 34.64], [-7.29, 4.35, 33.97], [-4.14, 2.34, 33.97], [-3.7, 4.8, 33.22], [-7.23, 3.34, 32.72], [-4.2, 3.35, 32.72], [-5.72, 3.34, 32.17], [-3.24, 2.89, 31.5], [-4.14, 6.71, 31.5], [-3.7, 0.43, 30.75], [-3.19, 1.88, 30.25], [-4.2, 7.73, 30.25], [-1.68, 1.89, 29.7], [-7.36, 4.39, 28.95], [-4.19, 2.36, 29.07], [-3.51, 4.78, 28.32], [-7.21, 3.56, 27.57], [-4.14, 3.38, 27.82], [-5.63, 3.54, 27.2], [-3.18, 2.81, 26.66], [-3.91, 6.49, 26.43], [-3.34, 0.25, 26.02], [-3.1, 1.74, 25.46], [-3.95, 7.66, 25.33], [-1.58, 1.96, 24.85], [-4.03, 2.16, 24.23], [-11.44, 1.75, 43.85], [-7.69, 1.97, 43.17], [-7.29, 3.58, 42.8], [-8.27, 0.85, 42.25], [-9.75, 0.38, 42.2], [-7.28, 0.01, 41.36], [-8.11, 3.67, 41.35], [-7.8, 6.24, 40.64], [-7.25, 7.66, 40.12], [-8.23, 4.75, 40.16], [-5.72, 7.64, 39.63], [-11.33, 1.44, 38.91], [-8.19, 8.18, 38.93], [-7.74, 1.89, 38.16], [-11.28, 0.42, 37.66], [-8.24, 0.44, 37.66], [-9.76, 0.42, 37.11], [-7.29, 8.72, 36.44], [-8.19, 3.8, 36.44], [-7.74, 6.26, 35.69], [-7.23, 7.71, 35.19], [-8.24, 4.81, 35.19], [-5.72, 7.71, 34.64], [-11.33, 1.43, 33.97], [-8.19, 8.17, 33.97], [-7.74, 1.89, 33.22], [-11.28, 0.42, 32.72], [-8.24, 0.44, 32.72], [-9.76, 0.42, 32.17], [-7.29, 8.72, 31.5], [-8.19, 3.8, 31.5], [-7.74, 6.26, 30.75], [-7.23, 7.71, 30.25], [-8.24, 4.81, 30.25], [-5.72, 7.69, 29.7], [-11.36, 1.36, 29.03], [-8.16, 8.39, 29.11], [-7.72, 2.06, 27.86], [-11.19, 0.37, 27.76], [-8.17, 0.5, 27.73], [-9.7, 0.51, 27.19], [-7.21, 8.48, 26.71], [-7.96, 4.26, 26.3], [-7.82, 6.6, 24.99], [-7.09, 8.09, 25.14], [-8.34, 5.07, 24.92], [-5.48, 7.87, 24.94], [-7.61, 0.55, 24.23], [-3.35, 7.58, 43.85], [-11.73, 7.8, 43.17], [-11.33, 0.66, 42.8], [-0.18, 6.69, 42.25], [-1.66, 6.21, 42.2], [-11.33, 5.84, 41.36], [-0.02, 0.76, 41.35], [-11.84, 3.32, 40.64], [-11.29, 4.74, 40.12], [-0.15, 1.83, 40.16], [-9.76, 4.72, 39.63], [-3.24, 7.27, 38.91], [-0.1, 5.27, 38.93], [-11.78, 7.72, 38.16], [-3.19, 6.25, 37.66], [-0.16, 6.27, 37.66], [-1.67, 6.26, 37.11], [-11.33, 5.81, 36.44], [-0.1, 0.88, 36.44], [-11.78, 3.35, 35.69], [-11.28, 4.8, 35.19], [-0.16, 1.89, 35.19], [-9.76, 4.8, 34.64], [-3.24, 7.27, 33.97], [-0.1, 5.26, 33.97], [-11.78, 7.72, 33.22], [-3.19, 6.25, 32.72], [-0.16, 6.27, 32.72], [-1.67, 6.26, 32.17], [-11.33, 5.81, 31.5], [-0.1, 0.88, 31.5], [-11.78, 3.35, 30.75], [-11.28, 4.8, 30.25], [-0.16, 1.89, 30.25], [-9.77, 4.81, 29.7], [-3.28, 7.28, 28.99], [-0.22, 5.3, 29.18], [-11.49, 7.59, 28.18], [-3.05, 6.23, 27.79], [-0.04, 6.17, 27.84], [-1.53, 6.37, 27.29], [-11.22, 5.28, 26.89], [-0.06, 0.78, 26.56], [-11.28, 2.95, 25.3], [-11.43, 4.62, 25.43], [-12.13, 1.52, 25.11], [-9.98, 4.96, 24.68], [-0.69, 5.07, 24.84]], "relaxed_positions_A": [[-6.06, 2.94, 6.79], [-8.08, 8.45, 7.14], [-8.08, 3.96, 6.61], [-6.06, 7.38, 6.55], [-8.08, 5.52, 8.48], [-6.06, 8.58, 8.74], [-6.06, 4.32, 8.58], [-8.08, 1.45, 8.79], [-6.06, 3.16, 10.71], [-8.08, 8.65, 10.73], [-8.08, 4.39, 10.63], [-6.06, 7.19, 10.71], [-8.09, 5.61, 12.69], [-6.06, 0.0, 12.69], [-6.06, 4.37, 12.69], [-8.09, 1.47, 12.69], [-6.06, 3.14, 14.71], [-8.09, 0.0, 14.71], [-8.09, 4.37, 14.71], [-6.06, 7.28, 14.71], [-8.09, 5.61, 16.73], [-6.06, 0.0, 16.73], [-6.06, 4.37, 16.73], [-8.09, 1.47, 16.73], [-6.08, 3.14, 18.77], [-8.1, 8.73, 18.71], [-8.09, 4.39, 18.73], [-6.07, 7.25, 18.63], [-8.05, 5.6, 20.76], [-6.06, 0.15, 20.46], [-6.18, 4.23, 20.85], [-8.09, 1.5, 20.7], [-5.86, 2.98, 23.01], [-8.26, 8.68, 22.55], [-7.85, 4.29, 23.63], [-6.17, 7.37, 22.25], [-2.02, 2.94, 6.79], [-4.04, 8.45, 7.14], [-4.04, 3.96, 6.61], [-2.02, 7.38, 6.55], [-4.04, 5.52, 8.48], [-2.01, 8.58, 8.74], [-2.02, 4.32, 8.58], [-4.04, 1.45, 8.79], [-2.02, 3.16, 10.71], [-4.04, 8.65, 10.73], [-4.04, 4.39, 10.63], [-2.02, 7.19, 10.71], [-4.04, 5.61, 12.69], [-2.02, 0.0, 12.69], [-2.02, 4.37, 12.69], [-4.04, 1.47, 12.69], [-2.02, 3.14, 14.71], [-4.04, 0.0, 14.71], [-4.04, 4.37, 14.71], [-2.02, 7.28, 14.71], [-4.04, 5.61, 16.73], [-2.02, 0.0, 16.73], [-2.02, 4.37, 16.73], [-4.04, 1.47, 16.73], [-2.02, 3.26, 18.88], [-4.04, 8.72, 18.7], [-4.06, 4.39, 18.77], [-2.01, 7.24, 18.76], [-4.16, 5.58, 20.87], [-2.08, 0.19, 20.47], [-2.04, 4.54, 20.94], [-4.03, 1.57, 20.67], [-2.08, 3.99, 23.41], [-4.07, 8.54, 22.19], [-4.28, 4.47, 22.84], [-2.57, 7.36, 23.51], [-10.11, 2.94, 6.79], [-12.12, 8.45, 7.14], [-12.13, 3.96, 6.61], [-10.1, 7.38, 6.55], [-12.13, 5.52, 8.48], [-10.1, 8.58, 8.74], [-10.11, 4.32, 8.58], [-12.12, 1.45, 8.79], [-10.11, 3.16, 10.71], [-12.12, 8.65, 10.73], [-12.13, 4.39, 10.63], [-10.1, 7.19, 10.71], [0.0, 5.61, 12.69], [-10.11, 0.0, 12.69], [-10.11, 4.37, 12.69], [0.0, 1.47, 12.69], [-10.11, 3.14, 14.71], [0.0, 0.0, 14.71], [0.0, 4.37, 14.71], [-10.11, 7.28, 14.71], [0.0, 5.61, 16.73], [-10.11, 0.0, 16.73], [-10.11, 4.37, 16.73], [0.0, 1.47, 16.73], [-10.09, 3.13, 18.78], [-12.08, 8.78, 18.76], [-12.09, 4.39, 18.81], [-10.09, 7.25, 18.7], [-12.03, 5.52, 20.89], [-10.12, 8.76, 20.69], [-9.94, 4.27, 20.86], [-0.03, 1.36, 20.84], [-10.09, 3.07, 22.9], [-11.44, 0.31, 23.32], [-11.97, 4.05, 22.61], [-10.15, 7.27, 22.59], [-7.41, 4.68, 43.86], [-3.66, 4.9, 43.19], [-3.26, 6.51, 42.81], [-4.24, 3.79, 42.26], [-5.72, 3.31, 42.21], [-3.26, 2.94, 41.37], [-4.08, 6.61, 41.36], [-3.77, 0.42, 40.65], [-3.22, 1.84, 40.14], [-4.21, 7.68, 40.17], [-1.7, 1.82, 39.65], [-7.3, 4.37, 38.93], [-4.16, 2.37, 38.94], [-3.72, 4.82, 38.17], [-7.25, 3.35, 37.67], [-4.22, 3.37, 37.67], [-5.73, 3.36, 37.12], [-3.26, 2.91, 36.46], [-4.16, 6.73, 36.45], [-3.72, 0.45, 35.7], [-3.21, 1.9, 35.2], [-4.22, 7.74, 35.2], [-1.69, 1.9, 34.65], [-7.31, 4.37, 33.99], [-4.16, 2.36, 33.99], [-3.72, 4.82, 33.23], [-7.25, 3.35, 32.73], [-4.22, 3.37, 32.73], [-5.73, 3.36, 32.18], [-3.26, 2.91, 31.52], [-4.16, 6.73, 31.52], [-3.72, 0.45, 30.76], [-3.21, 1.9, 30.26], [-4.22, 7.74, 30.26], [-1.69, 1.91, 29.71], [-7.36, 4.41, 28.98], [-4.2, 2.38, 29.08], [-3.49, 4.78, 28.34], [-7.21, 3.58, 27.59], [-4.14, 3.39, 27.82], [-5.63, 3.56, 27.21], [-3.19, 2.81, 26.66], [-3.93, 6.49, 26.46], [-3.34, 0.25, 26.06], [-3.11, 1.73, 25.46], [-3.96, 7.66, 25.35], [-1.59, 1.95, 24.86], [-4.06, 2.11, 24.24], [-11.45, 1.76, 43.86], [-7.7, 1.98, 43.19], [-7.31, 3.6, 42.81], [-8.29, 0.87, 42.26], [-9.77, 0.39, 42.21], [-7.3, 0.02, 41.37], [-8.12, 3.69, 41.36], [-7.81, 6.25, 40.65], [-7.27, 7.67, 40.14], [-8.25, 4.76, 40.17], [-5.74, 7.65, 39.65], [-11.35, 1.46, 38.93], [-8.2, 8.2, 38.94], [-7.76, 1.9, 38.17], [-11.29, 0.44, 37.67], [-8.26, 0.45, 37.67], [-9.78, 0.44, 37.12], [-7.31, 8.74, 36.46], [-8.2, 3.81, 36.45], [-7.76, 6.28, 35.7], [-7.25, 7.73, 35.2], [-8.26, 4.83, 35.2], [-5.73, 7.73, 34.65], [-11.35, 1.45, 33.99], [-8.2, 8.19, 33.99], [-7.76, 1.9, 33.23], [-11.29, 0.44, 32.73], [-8.26, 0.45, 32.73], [-9.78, 0.44, 32.18], [-7.31, 8.74, 31.52], [-8.2, 3.81, 31.52], [-7.76, 6.28, 30.76], [-7.25, 7.73, 30.26], [-8.26, 4.83, 30.26], [-5.74, 7.71, 29.72], [-11.37, 1.38, 29.05], [-8.18, 8.41, 29.13], [-7.73, 2.08, 27.89], [-11.2, 0.39, 27.78], [-8.19, 0.53, 27.75], [-9.7, 0.53, 27.21], [-7.21, 8.5, 26.75], [-7.97, 4.29, 26.33], [-7.85, 6.63, 25.03], [-7.1, 8.11, 25.18], [-8.35, 5.1, 24.96], [-5.49, 7.88, 24.97], [-7.63, 0.58, 24.28], [-3.37, 7.6, 43.86], [-11.75, 7.81, 43.19], [-11.35, 0.68, 42.81], [-0.2, 6.7, 42.26], [-1.68, 6.23, 42.21], [-11.34, 5.85, 41.37], [-0.04, 0.77, 41.36], [-11.86, 3.34, 40.65], [-11.31, 4.76, 40.14], [-0.17, 1.85, 40.17], [-9.78, 4.74, 39.65], [-3.26, 7.29, 38.93], [-0.12, 5.28, 38.94], [-11.8, 7.74, 38.17], [-3.21, 6.27, 37.67], [-0.17, 6.28, 37.67], [-1.69, 6.27, 37.12], [-11.35, 5.82, 36.46], [-0.12, 0.9, 36.45], [-11.8, 3.36, 35.7], [-11.29, 4.81, 35.2], [-0.17, 1.91, 35.2], [-9.78, 4.81, 34.65], [-3.26, 7.28, 33.99], [-0.12, 5.27, 33.99], [-11.8, 7.74, 33.23], [-3.21, 6.27, 32.73], [-0.17, 6.28, 32.73], [-1.69, 6.27, 32.18], [-11.35, 5.82, 31.52], [-0.12, 0.9, 31.52], [-11.8, 3.36, 30.76], [-11.29, 4.81, 30.26], [-0.17, 1.91, 30.26], [-9.78, 4.82, 29.71], [-3.3, 7.29, 29.01], [-0.24, 5.33, 29.21], [-11.49, 7.61, 28.22], [-3.06, 6.24, 27.8], [-0.06, 6.2, 27.87], [-1.54, 6.41, 27.31], [-11.23, 5.29, 26.93], [-0.07, 0.78, 26.57], [-11.31, 2.97, 25.37], [-11.44, 4.63, 25.47], [-12.12, 1.52, 25.12], [-9.99, 4.99, 24.73], [-0.71, 5.09, 24.89]], "largest_force_eV_per_A": 0.047}, "notes_on_the_results": {"warnings": ["The slab of LaCuOSe carries a field, by which its levels are put 0.16 eV higher at the interface than in its middle. The values are less sure for that.", "The slab of SiO₂ carries a field, by which its levels are put 0.44 eV higher at the interface than in its middle. The values are less sure for that.", "Alone, the slab of SiO₂ has states deep in its gap, as a face that isn't fully reconstructed does. Its bare levels, the dipole and the work may therefore be far from a real surface's, and so may the line-up where the crystals hardly bond.", "The joined cell has next to no gap in r²SCAN, so the offsets depend on how the states there are filled.", "The joined cell has rearranged, moving an atom of O in SiO₂ by 1.3 Å, and another search could end elsewhere.", "The crystals have begun to react or mix, and the values include that. These atoms have lost at least half of their shortest bonds to their own crystal, and are bonded to the other: 1 Se of LaCuOSe (from Cu to Si).", "Alone, the slab of SiO₂ has rearranged, moving an atom of O by 2.1 Å. Its bare levels are that slab's, and the work is measured against it.", "The joined cell is the search's own, and wasn't started again from the lower bare film, so it may not be the lowest. A lower one would have a higher work, and could have another line-up and dipole.", "The comparison with measurements had each search's own bare slabs and joined cell, so it doesn't test a work that is found this way."]}, "run_times": ["structure search with the learned potential PET-MAD and D3 (252 atoms): 1,108 s on 16 vCPUs (AMD EPYC).", "r²SCAN+rVV10 potentials and edges of a bulk crystal in our DFT code, 2 runs (6 to 8 atoms): 5 to 6 s each on 16 vCPUs (AMD EPYC).", "HSE06 band edges of a bulk crystal in our DFT code, 2 runs (6 to 8 atoms): 8 to 14 s each on 16 vCPUs (AMD EPYC, Intel Xeon).", "r²SCAN+rVV10 relaxation of a slab in our DFT code, 3 runs (108 to 252 atoms): 169 to 938 s each on 16 vCPUs (AMD EPYC).", "r²SCAN+rVV10 single point of a slab in our DFT code, 3 runs (108 to 252 atoms): 105 to 572 s each on 16 vCPUs (AMD EPYC, Intel Xeon).", "r²SCAN+rVV10 relaxation of the film that starts from the table's slab in our DFT code (144 atoms): 235 s on 16 vCPUs (Intel Xeon).", "r²SCAN+rVV10 single point of the film that starts from the table's slab in our DFT code (144 atoms): 126 s on 16 vCPUs (Intel Xeon).", "HSE06 band edges of LaCuOSe, at listed points and over the zone, in our DFT code (8 atoms): 10 s on 16 vCPUs (AMD EPYC).", "HSE06 band edges of SiO₂, at listed points and over the zone, in our DFT code (6 atoms): 9 s on 16 vCPUs (AMD EPYC)."]}